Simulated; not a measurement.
{"material": "amorphous Si₅₁Ta₃₂Al₁₇ oxide", "family": "silicate, aluminate and oxynitride glasses", "design": {"Al": 17, "Mg": 0, "Sr": 0, "La": 0, "Y": 0, "Sc": 0, "Ta": 32, "Ti": 0, "nitrogen": 0}, "nominal_atomic_percent": {"Si": 16.59, "Ta": 10.41, "Al": 5.53, "O": 67.48}, "method": "One small cell of this glass, which a learned potential quenched from the melt. r²SCAN in the DFT code relaxed the atoms without spin, in a cell whose volume the potential had set, and HSE06 was run on the result. A gap lies between a cell's highest filled and lowest empty levels at Γ, so tail and defect states count. The formation energy is from the elements' crystals and O₂ and N₂ molecules, with no correction. The quench is many orders of magnitude faster than any real melt's, and the glass has no hydrogen or pores, so a deposited film may be denser or lighter. This composition may crystallise or unmix when it is really melted.", "check_against_measurements": "None of these values has been checked against measurements.", "atoms_in_the_cell": {"Al": 4, "O": 52, "Si": 13, "Ta": 8}, "shows_crystalline_order": false, "formation_energy_ev_per_atom": -2.93, "r2scan_gap_ev": 3.612, "hse06_gap_ev": 4.75, "relaxation": {"converged": true, "steps": 10, "energy_change_ev": -0.43, "largest_force_left_ev_per_angstrom": 0.041}, "structure_from_the_learned_potential": {"cubic_cell_side_angstrom": 10.634, "positions_angstrom": {"Al": [[0.786, 2.304, 1.126], [4.047, 6.154, 8.524], [4.533, 0.427, 5.391], [1.682, 7.153, 6.288]], "O": [[5.914, 8.614, 0.157], [3.292, 6.741, 6.95], [9.165, 8.344, 7.907], [0.098, 8.583, 2.119], [5.688, 2.282, 9.304], [0.458, 5.949, 6.044], [6.284, 3.089, 6.901], [1.156, 7.159, 10.422], [0.719, 9.747, 5.744], [9.603, 8.612, 10.36], [3.295, 8.683, 10.245], [6.217, 0.565, 5.645], [5.045, 9.396, 2.672], [4.62, 7.198, 4.355], [0.857, 4.065, 1.311], [8.031, 8.621, 1.872], [4.835, 10.344, 9.058], [4.045, 1.073, 3.844], [8.702, 5.012, 5.133], [9.878, 1.918, 1.942], [2.046, 1.618, 2.086], [4.835, 4.615, 8.211], [1.472, 2.606, 7.357], [7.151, 0.304, 8.165], [9.069, 3.977, 0.144], [9.442, 6.505, 1.145], [10.597, 5.382, 3.453], [9.874, 10.621, 3.731], [8.6, 2.37, 4.243], [9.757, 3.073, 8.384], [2.939, 7.477, 1.889], [3.483, 6.107, 10.147], [8.68, 10.368, 6.203], [7.585, 0.521, 2.62], [3.415, 3.699, 5.759], [2.138, 10.005, 3.424], [6.631, 0.467, 0.193], [9.757, 7.614, 4.578], [3.599, 1.241, 6.604], [9.683, 5.69, 8.887], [5.785, 5.992, 6.198], [6.364, 3.93, 4.381], [0.988, 8.06, 7.727], [1.744, 1.797, 4.783], [4.992, 7.71, 8.423], [1.92, 7.792, 4.592], [8.198, 4.355, 2.627], [0.978, 2.101, 10.045], [0.003, 0.578, 8.211], [4.06, 9.329, 5.45], [7.42, 4.339, 8.862], [6.565, 8.792, 6.535]], "Si": [[0.452, 2.131, 8.549], [2.519, 2.326, 6.147], [8.988, 1.229, 3.104], [2.481, 1.039, 3.491], [6.093, 0.709, 9.325], [7.116, 10.348, 6.633], [8.996, 4.231, 9.208], [4.8, 8.829, 9.65], [9.441, 8.122, 1.258], [6.082, 3.575, 8.457], [10.021, 5.974, 4.845], [7.997, 3.884, 4.15], [2.701, 7.303, 0.262]], "Ta": [[10.166, 9.762, 7.165], [3.506, 8.419, 3.45], [6.588, 9.827, 1.626], [9.839, 4.782, 1.74], [5.253, 4.235, 5.863], [10.407, 7.395, 9.105], [5.013, 7.776, 6.209], [0.269, 9.06, 3.966]]}}, "structure_relaxed_by_dft": {"cubic_cell_side_angstrom": 10.634, "positions_angstrom": {"Al": [[0.726, 2.261, 1.136], [4.044, 6.12, 8.571], [4.589, 0.426, 5.337], [1.63, 7.062, 6.324]], "O": [[5.87, 8.612, 0.172], [3.253, 6.702, 7.01], [9.095, 8.421, 8.161], [0.034, 8.451, 2.317], [5.676, 2.263, 9.283], [0.535, 5.783, 5.903], [6.238, 3.087, 6.842], [1.236, 7.062, 10.347], [0.733, 9.847, 5.857], [9.872, 8.888, 10.466], [3.274, 8.676, 10.247], [6.272, 0.534, 5.643], [5.051, 9.284, 2.7], [4.513, 7.104, 4.435], [0.722, 3.993, 1.525], [8.039, 8.585, 1.806], [4.842, 10.325, 9.04], [4.075, 1.035, 3.79], [8.737, 5.014, 5.054], [9.81, 1.727, 1.829], [2.013, 1.55, 2.056], [4.833, 4.603, 8.177], [1.529, 2.584, 7.354], [7.161, 0.325, 8.191], [9.132, 4.051, 0.043], [9.482, 6.641, 0.708], [10.388, 5.793, 3.259], [9.864, 10.63, 3.777], [8.593, 2.384, 4.154], [9.771, 3.081, 8.291], [2.935, 7.472, 1.904], [3.586, 6.093, 10.222], [8.705, 10.293, 6.266], [7.548, 0.434, 2.667], [3.478, 3.698, 5.743], [2.132, 9.99, 3.487], [6.588, 0.448, 0.23], [9.812, 7.722, 4.865], [3.649, 1.229, 6.55], [9.654, 5.702, 8.736], [5.845, 6.043, 6.245], [6.382, 3.959, 4.361], [0.832, 7.979, 7.722], [1.796, 1.84, 4.743], [4.954, 7.712, 8.428], [1.915, 7.812, 4.673], [8.222, 4.368, 2.545], [0.964, 2.203, 10.034], [0.001, 0.584, 8.256], [4.137, 9.297, 5.43], [7.413, 4.29, 8.795], [6.522, 8.798, 6.592]], "Si": [[0.468, 2.153, 8.53], [2.558, 2.315, 6.122], [8.958, 1.186, 3.068], [2.501, 1.044, 3.465], [6.083, 0.695, 9.346], [7.139, 10.342, 6.673], [9.005, 4.244, 9.106], [4.77, 8.833, 9.66], [9.512, 8.205, 1.24], [6.057, 3.546, 8.413], [10.019, 6.047, 4.813], [8.017, 3.903, 4.074], [2.736, 7.282, 0.271]], "Ta": [[10.183, 9.727, 7.272], [3.497, 8.364, 3.496], [6.576, 9.772, 1.632], [9.795, 4.921, 1.633], [5.273, 4.296, 5.825], [10.302, 7.389, 9.257], [4.984, 7.772, 6.291], [0.308, 9.121, 4.091]]}}, "run_times": ["a learned potential's quench at 7 K/ps in LAMMPS, 4 melts to a run, 4 runs (400 to 403 atoms): 3,708 to 4,207 s each on 4 vCPUs (AMD EPYC).", "a learned potential's quench of 6 small cells in LAMMPS (77 atoms): 247 s on 4 vCPUs (AMD EPYC).", "r²SCAN relaxation, 6 runs (77 to 83 atoms): 45 to 110 s each on 16 vCPUs (Intel Xeon).", "r²SCAN single point, 6 runs (77 to 83 atoms): 6 to 15 s each on 16 vCPUs (Intel Xeon).", "HSE06 single point, 6 runs (77 to 83 atoms): 18 to 31 s each on 16 vCPUs (Intel Xeon)."]}